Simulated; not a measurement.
{"series": "Pairs of Cl on a site of O with a defect on a site of Al in α-Al2O3, at the charge +1", "what_changes": "the partner", "about": "These values are gathered from the members' own records, and the series may have further members that aren't given here. A pair of members is compared in the methods that have both. The methods disagree on it if two put it in opposite orders, each by more than any stated margin, and it's otherwise too close to tell if one is within that margin. Signs are counted likewise. A percentage is null where the mean size is within the margin. Agreement between methods doesn't show that they're right.", "quantities": [{"quantity": "the relaxation volume with the Fermi level tied to the conduction band's edge, in Å³", "methods_and_checks": ["Plane-wave PAW DFT, from supercells' stresses, with each method on its own lattice. Against measurements, and as a share of their mean size, HSE06 missed the volumes of 12 dopants in Si, Ge, GaAs and diamond by 20% on average, the pressure shifts of 16 levels in Si, Ge, GaAs and InP by 19%, and the traceless dipoles of 6 defects in Si and diamond by 26%, with every clear sign right. Most of those levels' shifts are largely the band's own. No other host was checked, and so no oxide or nitride."], "members": [{"member": "C on a site of Al", "HSE06": 18.8, "DD-r²SCAN": 18.4, "r²SCAN": 18.7}, {"member": "Ca on a site of Al", "HSE06": 31.1, "DD-r²SCAN": 30.6, "r²SCAN": 30.9}, {"member": "Ga on a site of Al", "HSE06": 22.4, "DD-r²SCAN": 22.0, "r²SCAN": 22.3}, {"member": "Hf on a site of Al", "HSE06": 30.2, "DD-r²SCAN": 29.9, "r²SCAN": 30.1}, {"member": "La on a site of Al", "HSE06": 36.8, "DD-r²SCAN": 36.6, "r²SCAN": 37.2}, {"member": "Y on a site of Al", "HSE06": 31.2, "DD-r²SCAN": 30.8, "r²SCAN": 31.3}, {"member": "Zn on a site of Al", "HSE06": 25.7, "DD-r²SCAN": 25.4, "r²SCAN": 24.9}, {"member": "Zr on a site of Al", "HSE06": 30.5, "DD-r²SCAN": 30.3, "r²SCAN": 30.6}], "agreement": {"margin": 0.7, "all methods": {"on_each_member's_sign": {"agree": 8, "disagree": 0}, "on_each_pair's_order": {"agree": 23, "disagree": 0, "too_close_to_tell": 5}}, "DD-r²SCAN against HSE06": {"on_each_member's_sign": {"agree": 8, "disagree": 0}, "on_each_pair's_order": {"agree": 23, "disagree": 0, "too_close_to_tell": 5}, "mean_difference": -0.337, "mean_absolute_difference_as_percent_of_the_mean_size": 1.2, "mean_absolute_difference_in_changes_between_members_as_percent_of_their_mean_size": 1.9}, "r²SCAN against HSE06": {"on_each_member's_sign": {"agree": 8, "disagree": 0}, "on_each_pair's_order": {"agree": 24, "disagree": 0, "too_close_to_tell": 4}, "mean_difference": -0.0875, "mean_absolute_difference_as_percent_of_the_mean_size": 0.8, "mean_absolute_difference_in_changes_between_members_as_percent_of_their_mean_size": 5.6}}}]}